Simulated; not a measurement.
{"formula": "LaMgCuP2", "space_group": "P3m1", "property": "Seebeck coefficient against doping and temperature", "of": {"carriers": "holes"}, "method": {"name": "Boltzmann equation at a constant relaxation time, on HSE06's bands with spin–orbit coupling, as our own script fitted them to its levels and r²SCAN's", "program": "The DFT code and BoltzTraP2 26.3.1", "known_error": "In our tests on 16 doped crystals with gaps under 1 eV in r²SCAN, it missed 66 measured coefficients by 20 μV/K in the median, and nine in ten by under 70."}, "notes": ["BoltzTraP2 interpolated the bands from 465 k-points that symmetry leaves distinct, and misses further points near the edges by about 1 meV.", "Each mass is that of one parabolic band with as many holes and the same conductivity or Seebeck coefficient. Those are of the holes alone, and count the undoped crystal's own among them.", "The values without an axis are for grains of all orientations side by side.", "While one sign of carrier conducts, the coefficient depends on how the relaxation time changes with energy, and not on its length. The second set of values has scattering in proportion to the density of states, which in doped crystals missed measurements by more, nearly always falling short, and sometimes had the wrong sign.", "Doping only moves the Fermi level in the static crystal's bands, which is crude at 10²¹ per cm³. Phonon drag and polarons are left out, and whether the crystal can be so doped or so heated isn't calculated."], "caution": "Some of these results are doubtful; see the notes after them.", "structure": {"cell": {"a": 4.147, "c": 6.924}, "sites": [["La", "1a", 0, 0, 0], ["Mg", "1b", "1/3", "2/3", 0.4027], ["Cu", "1c", "2/3", "1/3", 0.6588], ["P", "1b", "1/3", "2/3", 0.7597], ["P", "1c", "2/3", "1/3", 0.2787]], "relaxed_in": "r²SCAN", "starting_structure": "a guess, made by putting other elements into another crystal's structure, and relaxing or resizing it with learned potentials"}, "values": {"net_doping_per_cm3": [1e+18, 1e+19, 1e+20, 1e+21], "seebeck_coefficient_microvolt_per_K": {"300 K": [469, 276, 112, 44], "600 K": [575, 379, 197, 83], "900 K": [575, 448, 260, 117]}, "seebeck_coefficient_with_scattering_by_density_of_states_microvolt_per_K": {"300 K": [391, 207, 65, 19], "600 K": [499, 304, 128, 35], "900 K": [530, 364, 179, 53]}, "seebeck_coefficient_by_axis_microvolt_per_K": {"a": {"300 K": [467, 274, 109, 44], "600 K": [571, 374, 192, 83], "900 K": [564, 444, 257, 117]}, "c": {"300 K": [475, 282, 121, 45], "600 K": [590, 393, 211, 83], "900 K": [608, 461, 271, 115]}}, "conductivity_over_relaxation_time_1e18_per_ohm_m_s": {"300 K": [0.06, 0.59, 5.5, 44], "600 K": [0.054, 0.53, 5.1, 44], "900 K": [0.054, 0.49, 4.8, 43]}, "conductivity_over_relaxation_time_by_axis_1e18_per_ohm_m_s": {"a": {"300 K": [0.071, 0.7, 6.4, 48], "600 K": [0.062, 0.61, 5.8, 47], "900 K": [0.061, 0.56, 5.4, 47]}, "c": {"300 K": [0.038, 0.38, 3.7, 37], "600 K": [0.037, 0.37, 3.7, 36], "900 K": [0.04, 0.37, 3.6, 35]}}, "undoped_seebeck_coefficient_microvolt_per_K": {"600 K": 49, "900 K": 27}, "undoped_seebeck_coefficient_with_scattering_by_density_of_states_microvolt_per_K": {"600 K": 439, "900 K": 289}, "undoped_seebeck_coefficient_by_axis_microvolt_per_K": {"a": {"600 K": 33, "900 K": -18}, "c": {"600 K": 102, "900 K": 192}}, "undoped_conductivity_over_relaxation_time_1e18_per_ohm_m_s": {"600 K": 0.0004, "900 K": 0.022}, "undoped_conductivity_over_relaxation_time_by_axis_1e18_per_ohm_m_s": {"a": {"600 K": 0.00046, "900 K": 0.026}, "c": {"600 K": 0.00027, "900 K": 0.014}}, "undoped_carriers_of_each_sign_per_cm3": {"600 K": 4000000000000000.0, "900 K": 2.4e+17}, "fermi_level_below_the_valence_band_top_eV": {"300 K": [-0.07, -0.01, 0.09, 0.32], "600 K": [-0.21, -0.08, 0.06, 0.31], "900 K": [-0.37, -0.19, 0.0, 0.29]}, "conductivity_mass_in_electron_masses": {"300 K": [0.47, 0.48, 0.51, 0.64], "600 K": [0.53, 0.53, 0.55, 0.64], "900 K": [0.57, 0.57, 0.59, 0.66]}, "seebeck_mass_in_electron_masses": {"300 K": [0.82, 0.84, 0.89, 1.5], "600 K": [0.94, 0.95, 1.0, 1.5], "900 K": [1.1, 1.1, 1.1, 1.4]}, "highest_power_factor_over_relaxation_time_1e10_W_per_m_K2_s": {"300 K": 8.7, "600 K": 30, "900 K": 58}, "doping_at_that_power_factor_per_cm3": {"300 K": 1e+21, "600 K": 1e+21, "900 K": 1e+21}, "seebeck_coefficient_at_that_power_factor_microvolt_per_K": {"300 K": 44, "600 K": 83, "900 K": 117}, "with_a_coefficient_of_at_least_100_microvolt_per_K": {"highest_power_factor_over_relaxation_time_1e10_W_per_m_K2_s": {"300 K": 7.0, "600 K": 28}, "doping_at_that_power_factor_per_cm3": {"300 K": 8e+19, "600 K": 6e+20}, "seebeck_coefficient_at_that_power_factor_microvolt_per_K": {"300 K": 128, "600 K": 100}}, "gap_of_these_bands_eV": 1.03}, "ground_state": {"method": "r²SCAN", "program": "dft", "energy_above_hull_meV_per_atom": 0, "magnetic_order": "none"}, "notes_on_the_results": {"notes": ["The bands are r²SCAN's, corrected by a fit to HSE06's own levels at 59 k-points. Near the edges the fit misses a point that is left out of it by about 5 meV, on average.", "The bands have a gap of 1.03 eV, against a gap of 0.71 eV in r²SCAN with spin–orbit coupling. HSE06 places f bands only roughly, so these results would be unreliable if the narrow f bands of La lay near a band edge, which this calculation doesn't tell.", "Within 0.3 eV of their top, the valence bands have maxima at Γ (one valley, shared by 2 bands).", "The undoped crystal's own electrons and holes change the coefficient by 10 μV/K or more up to 10¹⁸ per cm³ at 900 K, and the second set's often at heavier doping and lower temperature too. Those values hang on the gap, and on giving electrons and holes the same relaxation time.", "The undoped values hang on the gap, and the coefficient above all on the assumption that electrons and holes have the same relaxation time. At 600 K they hold only for a perfect crystal, since a real one's defects can outnumber so few carriers. At 300 K the gap is too wide for the sums to give them.", "The highest power factor is sought among the dopings of 10¹⁷ to 10²¹ per cm³ that give the coefficient the carriers' own sign, and leave the Fermi level within 0.5 eV of the gap. At 300, 600 and 900 K it is still rising at one of those limits. At 300 and 600 K its coefficient is under 100 μV/K in size, so the carriers' own conduction of heat would leave a poor thermoelectric.", "The remaining notes are on the crystal's structure and ground state.", "At its size, the gap in r²SCAN is typically 20 to 40% too narrow, by our tests, and can be under half the real one."]}, "run_times": {"this_property": ["r²SCAN+SOC single point with band energies, 3 runs (5 atoms, 240 k-points): from 7 s (bands at 54 k-points) to 52 s (bands at 234 k-points) on 16 vCPUs, summing to 76 s.", "r²SCAN+SOC single point with band energies, 3 runs (5 atoms, 240 k-points): from 14 s (bands at 3 k-points) to 27 s (bands at 31 k-points) on 4 vCPUs (Intel Xeon), summing to 62 s.", "Gaussian-process model of a hybrid's correction to the bands, 3 runs: 2 s each on 4 vCPUs (AMD EPYC), summing to 6 s.", "HSE06+SOC single point with band energies, 2 runs (5 atoms, 75 k-points, light settings): 63 s (bands at 27 k-points) and 2.3 min (bands at 20 k-points) on 16 vCPUs.", "BoltzTraP2, band interpolation and Boltzmann transport (5 atoms, 8 bands, 465 irreducible k-points): 5 s on 4 vCPUs (AMD EPYC).", "BoltzTraP2, band interpolation and search for valleys (5 atoms, 8 bands, 465 irreducible k-points): 4 s on 4 vCPUs (AMD EPYC).", "Together these used 79 vCPU-minutes."]}}